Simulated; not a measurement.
{"formula": "Sr2Pd5Ge4", "space_group": "Cmce", "property": "plasma frequency and Fermi velocity", "method": {"name": "r²SCAN", "program": "The DFT code and BoltzTraP2 26.3.1", "known_error": "In our tests on 28 metals, its plasma frequencies missed the measured ones by 13% in the median and were mostly too high, most of all in the magnets Fe and FeSn, at 1.7 and 2.6 times the measured."}, "notes": ["BoltzTraP2 interpolated the bands from 3887 irreducible k-points. The sums over the Fermi surface are at 300 K, without spin–orbit coupling. The plasma frequency is Drude's, unscreened. All electrons are taken to have one mean free path λ, which isn't calculated. Correlations that make electrons heavier are left out."], "values": {"plasma_frequency_eV": 2.65, "rms_fermi_velocity_1e5_m_per_s": 3.72, "resistivity_times_mean_free_path_1e-16_ohm_m2": 27.7, "lowest_plasma_frequency_eV": 2.11, "highest_plasma_frequency_eV": 3.28, "resistivity_times_mean_free_path_along_best_axis_1e-16_ohm_m2": 19.0, "resistivity_times_mean_free_path_along_worst_axis_1e-16_ohm_m2": 41.4}, "structure": {"cell": {"a": 10.509, "b": 14.332, "c": 5.841}, "sites": [["Sr", "8f", 0, 0.1405, 0.467], ["Pd", "4a", 0, 0, 0], ["Pd", "8e", 0.25, 0.024, 0.25], ["Pd", "8e", 0.25, 0.2269, 0.25], ["Ge", "16g", 0.166, 0.1258, 0.9396]], "relaxed_in": "r²SCAN", "starting_structure": "a guess, made by putting other elements into another crystal's structure, and relaxing or resizing it with learned potentials"}, "ground_state": {"method": "r²SCAN", "program": "dft", "energy_above_hull_meV_per_atom": 4, "magnetic_order": "none"}, "notes_on_the_results": {"notes": ["The plasma frequency is 3.28 eV along c, 2.43 along a and 2.11 along b, with a root mean square of 2.65. On their own k-mesh, these sums have 0.39 states per eV and atom at the Fermi level.", "The resistivity times λ is 19.0 × 10⁻¹⁶ Ω m² along c, 31.5 along a and 41.4 along b, with a harmonic mean of 27.7."]}, "run_times": {"this_property": ["r²SCAN single point with band energies, 17 runs (22 atoms, 120 k-points): from 21 s (bands at 42 k-points) to 3.2 min (bands at 648 k-points) on 16 vCPUs (Intel Xeon), summing to 32 min.", "BoltzTraP2, band interpolation and Boltzmann transport, 5 runs (22 atoms, 8 bands): from 4 s (42 irreducible k-points) to 11 s (1,374 irreducible k-points) on 4 vCPUs (Intel Xeon), summing to 29 s.", "BoltzTraP2, band interpolation and Boltzmann transport (22 atoms, 8 bands, 3,887 irreducible k-points): 46 s on 32 vCPUs (Intel Xeon).", "Together these used 9.1 vCPU-hours."]}}